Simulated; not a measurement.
{"series": "Selective deposition: HfCp(OMe)₃ [(cyclopentadienyl)trimethoxohafnium] on a layer of aniline on each surface", "what_changes": "the surface", "about": "These values are gathered from the members' own records, and the series may have further members that aren't given here. A pair of members is compared in the methods that have both. The methods disagree on it if two put it in opposite orders, each by more than any stated margin, and it's otherwise too close to tell if one is within that margin. Signs are counted likewise. A percentage is null where the mean size is within the margin. Agreement between methods doesn't show that they're right.", "quantities": [{"quantity": "the whole precursor's adsorption energy on the full layer, in eV", "methods_and_checks": ["Plane-wave PAW DFT on slabs in the DFT code. Learned potentials proposed the structures, r²SCAN+rVV10 converged them, and any other method is a single point on those. Energies have no zero-point terms. Each member has the fastest of its searched reactions, by transition-state theory at 250 °C and 10 Pa, so the sort can change along the series. A product can fall back until its by-product leaves, or until a further step uses it up, which is assumed to take a second. An H atom that splits off an arriving molecule on a metal is assumed not to return. The layer is one packing in a small periodic cell, on an ideal slab, and a missing molecule repeats in every cell. A real layer has a range of gaps, and boundaries and dirt, and can spread aside to make room. A co-reactant can also change it, as by hydrolysing a silane's remaining ligands. So these numbers don't say whether a real film grows. No barrier in a layer has been checked against a measurement. Forty cases on layers were searched again, from another seed and with twice the effort. In r²SCAN+rVV10, 76 bound states moved by 0.06 eV on average (5% of the binding), and three were lower by 0.2 to 0.9 eV. 126 reactions' tops moved by 0.15 eV (13% of their mean distance from the gas's level): 12 were lower by 0.2 to 1.3 eV, and 14 higher by 0.2 to 1.0. So the fastest rate at 250 °C moved over a hundredfold on 17 of 75 faces. Both searches share their potentials and their rules for sites, and can miss the same path. These are calculated steps on ideal slabs, and no forecast of whether or where a film grows, even where the methods agree. A rule that we built on such steps called 22 of 50 published cases of selective deposition rightly (44%), where always saying “no selectivity” gets 25."], "members": [{"member": "amorphous HfO₂ with 6.7 OH per nm²", "r²SCAN+rVV10": -0.73, "rev-vdW-DF2": -0.58, "optB88-vdW": -0.85, "HSE06-D3(BJ)": -0.74, "ωB97M-V": -0.82}, {"member": "bare Ru(0001)", "r²SCAN+rVV10": -1.18, "rev-vdW-DF2": -0.8, "optB88-vdW": -1.05}, {"member": "bare W(110)", "r²SCAN+rVV10": -0.92, "rev-vdW-DF2": -0.76, "optB88-vdW": -1.04}]}, {"quantity": "the energy of the fastest reaction's top on the full layer, from the reactants, in eV", "methods_and_checks": ["Plane-wave PAW DFT on slabs in the DFT code. Learned potentials proposed the structures, r²SCAN+rVV10 converged them, and any other method is a single point on those. Energies have no zero-point terms. Each member has the fastest of its searched reactions, by transition-state theory at 250 °C and 10 Pa, so the sort can change along the series. A product can fall back until its by-product leaves, or until a further step uses it up, which is assumed to take a second. An H atom that splits off an arriving molecule on a metal is assumed not to return. The layer is one packing in a small periodic cell, on an ideal slab, and a missing molecule repeats in every cell. A real layer has a range of gaps, and boundaries and dirt, and can spread aside to make room. A co-reactant can also change it, as by hydrolysing a silane's remaining ligands. So these numbers don't say whether a real film grows. No barrier in a layer has been checked against a measurement. Forty cases on layers were searched again, from another seed and with twice the effort. In r²SCAN+rVV10, 76 bound states moved by 0.06 eV on average (5% of the binding), and three were lower by 0.2 to 0.9 eV. 126 reactions' tops moved by 0.15 eV (13% of their mean distance from the gas's level): 12 were lower by 0.2 to 1.3 eV, and 14 higher by 0.2 to 1.0. So the fastest rate at 250 °C moved over a hundredfold on 17 of 75 faces. Both searches share their potentials and their rules for sites, and can miss the same path. These are calculated steps on ideal slabs, and no forecast of whether or where a film grows, even where the methods agree. A rule that we built on such steps called 22 of 50 published cases of selective deposition rightly (44%), where always saying “no selectivity” gets 25."], "members": [{"member": "amorphous HfO₂ with 6.7 OH per nm²", "note": "[C₆H₆N]* + HfCp(OMe)₃ → OMe* + [C₆H₆N]Hf(C₅H₅)(OMe)₂, where the inhibitor's group is in square brackets.", "r²SCAN+rVV10": 0.88, "rev-vdW-DF2": 1.19, "optB88-vdW": 0.73, "HSE06-D3(BJ)": 1.08, "ωB97M-V": 0.54}, {"member": "bare Ru(0001)", "note": "HfCp(OMe)₃ → C₈H₁₃HfO₃* + H*, by C–H scission.", "r²SCAN+rVV10": -0.69, "rev-vdW-DF2": -0.4, "optB88-vdW": -0.39}, {"member": "bare W(110)", "note": "[C₆H₅N]H* + HfCp(OMe)₃ → [C₆H₅N]Hf(C₅H₅)(OMe)₂* + MeOH, where the inhibitor's group is in square brackets.", "r²SCAN+rVV10": 0.02, "rev-vdW-DF2": 0.33, "optB88-vdW": 0.08}]}, {"quantity": "the whole precursor's adsorption energy on the layer with one molecule missing, in eV", "methods_and_checks": ["Plane-wave PAW DFT on slabs in the DFT code. Learned potentials proposed the structures, r²SCAN+rVV10 converged them, and any other method is a single point on those. Energies have no zero-point terms. Each member has the fastest of its searched reactions, by transition-state theory at 250 °C and 10 Pa, so the sort can change along the series. A product can fall back until its by-product leaves, or until a further step uses it up, which is assumed to take a second. An H atom that splits off an arriving molecule on a metal is assumed not to return. The layer is one packing in a small periodic cell, on an ideal slab, and a missing molecule repeats in every cell. A real layer has a range of gaps, and boundaries and dirt, and can spread aside to make room. A co-reactant can also change it, as by hydrolysing a silane's remaining ligands. So these numbers don't say whether a real film grows. No barrier in a layer has been checked against a measurement. Forty cases on layers were searched again, from another seed and with twice the effort. In r²SCAN+rVV10, 76 bound states moved by 0.06 eV on average (5% of the binding), and three were lower by 0.2 to 0.9 eV. 126 reactions' tops moved by 0.15 eV (13% of their mean distance from the gas's level): 12 were lower by 0.2 to 1.3 eV, and 14 higher by 0.2 to 1.0. So the fastest rate at 250 °C moved over a hundredfold on 17 of 75 faces. Both searches share their potentials and their rules for sites, and can miss the same path. These are calculated steps on ideal slabs, and no forecast of whether or where a film grows, even where the methods agree. A rule that we built on such steps called 22 of 50 published cases of selective deposition rightly (44%), where always saying “no selectivity” gets 25."], "members": [{"member": "amorphous HfO₂ with 6.7 OH per nm²", "note": "It binds more strongly beyond a barrier to its entry.", "r²SCAN+rVV10": -0.98, "rev-vdW-DF2": -0.82, "optB88-vdW": -1.21, "HSE06-D3(BJ)": -1.07, "ωB97M-V": -1.13}, {"member": "bare Ru(0001)", "r²SCAN+rVV10": -1.94, "rev-vdW-DF2": -1.37, "optB88-vdW": -1.54}, {"member": "bare W(110)", "r²SCAN+rVV10": -1.13, "rev-vdW-DF2": -0.86, "optB88-vdW": -0.92}]}, {"quantity": "the energy of the fastest reaction's top on the layer with one molecule missing, from the reactants, in eV", "methods_and_checks": ["Plane-wave PAW DFT on slabs in the DFT code. Learned potentials proposed the structures, r²SCAN+rVV10 converged them, and any other method is a single point on those. Energies have no zero-point terms. Each member has the fastest of its searched reactions, by transition-state theory at 250 °C and 10 Pa, so the sort can change along the series. A product can fall back until its by-product leaves, or until a further step uses it up, which is assumed to take a second. An H atom that splits off an arriving molecule on a metal is assumed not to return. The layer is one packing in a small periodic cell, on an ideal slab, and a missing molecule repeats in every cell. A real layer has a range of gaps, and boundaries and dirt, and can spread aside to make room. A co-reactant can also change it, as by hydrolysing a silane's remaining ligands. So these numbers don't say whether a real film grows. No barrier in a layer has been checked against a measurement. Forty cases on layers were searched again, from another seed and with twice the effort. In r²SCAN+rVV10, 76 bound states moved by 0.06 eV on average (5% of the binding), and three were lower by 0.2 to 0.9 eV. 126 reactions' tops moved by 0.15 eV (13% of their mean distance from the gas's level): 12 were lower by 0.2 to 1.3 eV, and 14 higher by 0.2 to 1.0. So the fastest rate at 250 °C moved over a hundredfold on 17 of 75 faces. Both searches share their potentials and their rules for sites, and can miss the same path. These are calculated steps on ideal slabs, and no forecast of whether or where a film grows, even where the methods agree. A rule that we built on such steps called 22 of 50 published cases of selective deposition rightly (44%), where always saying “no selectivity” gets 25."], "members": [{"member": "amorphous HfO₂ with 6.7 OH per nm²", "note": "O–H* + HfCp(OMe)₃ → O–Hf(C₅H₅)(OMe)₂* + MeOH. Its top is a constrained structure, and no saddle. Somewhere on its path other bonds changed too, or an inhibitor was pushed up.", "r²SCAN+rVV10": -0.38, "rev-vdW-DF2": -0.18, "optB88-vdW": -0.58, "HSE06-D3(BJ)": -0.41, "ωB97M-V": -0.51}, {"member": "bare Ru(0001)", "note": "HfCp(OMe)₃ → C₈H₁₃HfO₃* + H*, by C–H scission.", "r²SCAN+rVV10": -1.69, "rev-vdW-DF2": -1.03, "optB88-vdW": -1.01}, {"member": "bare W(110)", "note": "HfCp(OMe)₃ → its products* (C–H parted). It's taken to have no barrier, which DFT didn't test."}]}]}